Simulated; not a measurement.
{"formula": "Sr2Al2GeO7", "space_group": "P2_1", "property": "Bader charges", "method": {"name": "r²SCAN, with Bader's analysis of the density", "program": "our DFT code", "known_error": "In our tests on over 100 crystals, our DFT code's and VASP's mean charges of an element differed by 0.01 e in the median, and by about 0.3 e at most, in perchlorates, where our DFT code's match a calculation with all the electrons."}, "notes": ["Sites are numbered by element in the order of the structure's list, and are given only where an element's atoms differ by 0.05 e or more.", "A Bader charge is not an oxidation state: in a salt it's usually smaller, and in an alloy it also counts how the atoms share the space.", "Our own script averages the atoms' charges, and gives any maximum of the density on a bond between two like atoms of a non-metal or metalloid to those atoms.", "The remaining notes are on the crystal's structure and ground state.", "The gap in r²SCAN is typically 20 to 30% too narrow, by our tests."], "values": {"mean_charges_e": {"Sr": 1.66, "Al": 2.56, "Ge": 2.43, "O": -1.55}, "charges_of_unlike_sites_e": {"O1": -1.63, "O2": -1.36, "O3": -1.49, "O4": -1.69, "O5": -1.49, "O6": -1.69, "O7": -1.5}, "mean_basin_volumes_Å3": {"Sr": 17.1, "Al": 3.5, "Ge": 8.0, "O": 16.9}}, "structure": {"cell": {"a": 5.337, "b": 7.921, "c": 7.93, "beta": 90.72}, "sites": [["Sr", "2a", 0.0058, 0, 0.3988], ["Sr", "2a", 0.0176, 0.3219, 0.0749], ["Al", "2a", 0.4681, 0.5225, 0.8949], ["Al", "2a", 0.4991, 0.6673, 0.25], ["Ge", "2a", 0.4644, 0.8097, 0.6082], ["O", "2a", 0.2101, 0.0236, 0.111], ["O", "2a", 0.2135, 0.3069, 0.3924], ["O", "2a", 0.3114, 0.7452, 0.4184], ["O", "2a", 0.3182, 0.335, 0.8236], ["O", "2a", 0.3187, 0.0051, 0.6519], ["O", "2a", 0.3237, 0.5744, 0.0874], ["O", "2a", 0.3295, 0.6747, 0.7572]], "relaxed_in": "r²SCAN", "starting_structure": "a guess, made by putting other elements into another crystal's structure, and relaxing or resizing it with learned potentials"}, "ground_state": {"method": "r²SCAN", "program": "our DFT code", "energy_above_hull_meV_per_atom": 0, "magnetic_order": "none"}, "run_times": {"this_property": ["Our DFT code, r²SCAN single point with Bader charges (24 atoms, 126 k-points): 20 s on 16 vCPUs (AMD EPYC)."]}}